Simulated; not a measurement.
{"formula": "La2MnRh3Ge4", "space_group": "P-4m2", "property": "orbital make-up of the electronic states", "method": {"name": "r²SCAN, with Löwdin's projections of the states", "program": "our DFT code", "known_error": "In our tests on 61 crystals, our DFT code and VASP agreed within 0.05 eV on a centre and 1 point on a share nine times in ten, but another choice of orbitals often changes a share by 10 to 60% of itself, and typically moves a centre by 0.1 eV, or by 0.3 for an early metal's d and 0.7 for a metal's p."}, "notes": ["Our DFT code projects the states on free atoms' orbitals, made orthogonal by Löwdin's method, and our own script averages over energy, so counts and shares are approximate.", "A shell's centre is the mean energy of the middle 80% of its filled states, over all its element's atoms, and its marks are the means around their 10% and 90% points. Its count includes its share of the bonds, so a formally empty shell has one too.", "Energies are from the Fermi level, and states are counted down to −12 eV, or −17 for La 5d, Ge 4s and Ge 4p. A shell may have gaps between its marks, so its centre is a mean and needn't be a level. Weight in a distant band can pull a mark far out, and the centre too.", "Densities of states are of both spins, and are converged to about 5%, except beside narrow peaks and in dips. Those at the Fermi level are averaged over about 0.1 eV, so beside a steep edge they take in its tail.", "The rest of the states lies in shells that aren't named, such as most elements' outer s, or in no orbital, as between the atoms. Most metals' empty p shells aren't projected on, so their neighbours' counts and shares take in part of that weight.", "The d shell of La is wide enough to take in part of the neighbours' states, so its weight in the filled states and at the Fermi level can be too high.", "The f shell of La is empty in the free atom, so its count is mixed in from other states, and its weight in the filled states and at the Fermi level depends much on the projection.", "The remaining notes are on the crystal's structure and ground state.", "r²SCAN can give a metal moments that are too large, or that the real one lacks, and can choose the wrong order."], "caution": "The crystal's structure or ground state is in some doubt; see the notes after the results.", "structure": {"cell": {"a": 4.182, "c": 10.756}, "sites": [["La", "2g", 0, 0.5, 0.252], ["Mn", "1a", 0, 0, 0], ["Rh", "1b", 0.5, 0.5, 0], ["Rh", "1c", 0.5, 0.5, 0.5], ["Rh", "1d", 0, 0, 0.5], ["Ge", "2g", 0, 0.5, 0.621], ["Ge", "2g", 0, 0.5, 0.87]], "relaxed_in": "r²SCAN", "starting_structure": "a guess, made by putting other elements into another crystal's structure, and relaxing or resizing it with learned potentials"}, "values": {"filled_shells": {"La 5d": {"electrons_per_atom": 2.1, "centre_eV": -2.73, "lower_mark_eV": -8.1, "upper_mark_eV": -0.4}, "La 4f": {"electrons_per_atom": 0.2, "centre_eV": -2.05, "lower_mark_eV": -5.4, "upper_mark_eV": -0.3}, "Mn 3d": {"electrons_per_atom": 5.6, "centre_eV": -3.1, "lower_mark_eV": -4.4, "upper_mark_eV": -1.1}, "Rh 4d": {"electrons_per_atom": 8.3, "centre_eV": -2.92, "lower_mark_eV": -4.8, "upper_mark_eV": -1.3}, "Ge 4s": {"electrons_per_atom": 1.3, "centre_eV": -9.24, "lower_mark_eV": -10.3, "upper_mark_eV": -4.9}, "Ge 4p": {"electrons_per_atom": 2.8, "centre_eV": -3.36, "lower_mark_eV": -5.7, "upper_mark_eV": -0.9}}, "states_at_the_fermi_level_per_eV_per_atom": 0.49, "mean_states_per_eV_per_atom_in_ranges_from_the_fermi_level": {"−1.5 to 0 eV": 0.54, "−0.3 to 0 eV": 0.41, "0 to 0.3 eV": 0.51, "0 to 1.5 eV": 0.59}, "shares_at_the_fermi_level_percent": {"Rh 4d": 31, "La 5d": 28, "Ge 4p": 21, "Mn 3d": 9, "La 4f": 3, "Ge 4s": 2, "the rest": 6}, "states_at_the_fermi_level_per_eV_per_atom_of_its_element": {"La 5d": 0.69, "La 4f": 0.076, "Mn 3d": 0.42, "Rh 4d": 0.51, "Ge 4s": 0.027, "Ge 4p": 0.27}}, "ground_state": {"method": "r²SCAN", "program": "our DFT code", "energy_above_hull_meV_per_atom": 4, "magnetic_order": "antiferromagnetic"}, "notes_on_the_results": {"notes": ["Within 1.5 eV of the Fermi level the density of states, per eV and atom and averaged over about 0.1 eV, is highest (0.81) at the lower end of that range. Within 1.5 eV of the Fermi level it is lowest (0.37) at −0.25 eV.", "The remaining notes are on the crystal's structure and ground state.", "In its magnetic order, a distortion shifts atoms by up to 0.01 Å, which is averaged out in the structure that is given."]}, "run_times": {"this_property": ["Our DFT code, r²SCAN single point with density of states (20 atoms, 225 k-points, 1,296-point k-mesh for the density of states, spin-polarised): 6.2 min on 16 vCPUs (AMD EPYC)."]}}